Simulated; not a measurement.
{"property": "how strain changes a point defect's energies", "host": "polar Hf0.5Zr0.5O2 with its cations ordered", "formula": "HfZrO4", "defect": "Ag on a site of Hf", "symbol": "Ag_Hf", "method": "Plane-wave PAW DFT, in a supercell of 144 sites with one k-point away from Γ, Gaussian smearing of 0.01 eV and no symmetry, at 0 K and without vibrations, dispersion or spin–orbit coupling. Each charge starts from its own lowest site, structure and spin, which a search of many sites, rebonded shapes and random moves had found in r²SCAN and HSE06, without strain. HSE06 relaxed the atoms to 0.005 eV/Å without strain, and to 0.01 at each strain of the series. DD-r²SCAN and r²SCAN each moved the atoms again, without strain. Each method has its own lattice and elastic constants, and its cutoff's middle is 510 eV in HSE06, 570 eV in DD-r²SCAN and 570 eV in r²SCAN. DD-r²SCAN is a dielectric-dependent global hybrid on r²SCAN, whose 20.5% of exact exchange is the inverse of r²SCAN's optical permittivity. Each relaxed cell was searched for lower electronic states, with an open shell's net spin held. A strained one starts from the unstrained structure and magnetic order, so another form may come lower under strain. Dipoles come from the stress less the perfect supercell's, averaged over the defect's own symmetry. Charged formation energies have Kumagai and Oba's correction, with r²SCAN's static permittivity and its slope in the strain. Their dipoles take the band edge's own slope, in place of the program's estimated offset.", "known_error": "Against measurements, and as a share of their mean size, HSE06 missed the volumes of 12 dopants in Si, Ge, GaAs and diamond by 20% on average, the pressure shifts of 16 levels in Si, Ge, GaAs and InP by 19%, and the traceless dipoles of 6 defects in Si and diamond by 26%, with every clear sign right. Most of those levels' shifts are largely the band's own. No other host was checked, and so no oxide or nitride.", "definitions": "Strain and stress are positive in tension. The conventional cell's a lies along x and its b in the plane of x and y, and tensors are listed as xx, yy, zz, yz, xz and xy. The elastic dipole is minus the formation energy's slope in the strain, with the atoms' chemical potentials fixed. The relaxation volume is that energy's slope in the pressure, where 1 Å³ is 6.24 meV/GPa. It's the crystal's change of volume at a fixed number of sites. An atom's listed neighbours are only its nearest, and may leave out bonds that are over about a tenth longer. A charged defect's values depend on where its electrons go, and have the Fermi level tied to the valence band's top unless they name the conduction band. Where a strain splits either edge, dipoles and slopes take its mean, while the series takes the highest valence state and the lowest conduction one. Under biaxial strain the crystal is a film on the named plane with a free face, and under uniaxial stress a bar along the named direction with free sides, both by linear elasticity. The values hold only for the printed form and its copies under the host's symmetry. Any form on an unlike site or along an unlike bond wasn't strained, though it can lie close in energy and have slopes of the other sign.", "notes": ["By the search it can also take the charge 0 and +1, at which it wasn't strained.", "All the methods share a supercell and k-point that needn't have the host's symmetry. Where an unpaired electron has nearly equal orbitals to choose from, that can pick one or turn the dipole."], "host_crystal": {"space_group": "Pc", "a_b_c_Å": {"HSE06": [5.256, 5.046, 5.072], "DD-r²SCAN": [5.242, 5.034, 5.059], "r²SCAN": [5.265, 5.051, 5.078]}, "β_in_HSE06_degrees": 90.2, "volume_per_atom_Å3": {"HSE06": 11.21, "DD-r²SCAN": 11.13, "r²SCAN": 11.25}, "bulk_modulus_GPa": {"HSE06": 215, "DD-r²SCAN": 227, "r²SCAN": 214}, "elastic_constants_in_HSE06_GPa": {"C11": 370, "C12": 141, "C13": 105, "C22": 415, "C23": 132, "C25": 3, "C33": 406, "C35": 3, "C44": 95, "C46": -2, "C55": 88, "C66": 130}, "band_gap_eV": {"HSE06": 5.63, "DD-r²SCAN": 6.36, "r²SCAN": 4.47}, "gap_under_pressure_meV_per_GPa": {"HSE06": 10.9, "DD-r²SCAN": 13.5, "r²SCAN": 13.0}, "dipole_to_add_per_unit_charge_for_the_conduction_band_in_HSE06_eV": [-0.3, 3.6, 4.3, 0.0, 0.6, 0.0]}, "states": [{"charge": -1, "net_spin_μB": 0, "structure_in_HSE06": {"point_group_within_0.1_Å": "1", "in_words": "One Ag has 4 O at 2.00 to 2.08 Å, and lies 0.24 Å from a site of Hf, which in the perfect crystal has 7 neighbours at a mean 2.15 Å. The host's other largest moves are O by 0.60 Å and O by 0.32 Å.", "nearest_atoms_Å": ["Ag 0.00 0.00 0.00", "O -0.97 -1.52 -0.85", "O 1.62 -0.84 -0.86", "O 1.13 1.40 1.04", "O -1.48 1.06 1.01", "O 0.44 -0.84 2.24", "O 1.17 1.70 -1.57"]}, "Bader_charges_and_volumes_in_HSE06": "Ag +1.29 e and 12.8 Å³; the perfect host's Hf +2.78 e and 9.7 Å³; the perfect host's O -1.38 e and 11.9 Å³; the perfect host's Zr +2.74 e and 9.8 Å³", "elastic_dipole_eV": {"HSE06": [-0.2, -0.9, 6.6, -6.4, 1.6, 0.9], "DD-r²SCAN": [-0.2, -1.5, 6.0, -6.4, 1.7, 1.1], "r²SCAN": [0.2, -0.7, 6.5, -5.7, 1.4, 0.9]}, "relaxation_volume_Å3": {"HSE06": 1.4, "DD-r²SCAN": 1.1, "r²SCAN": 1.6}, "relaxation_volume_with_the_Fermi_level_at_the_conduction_band_Å3": {"HSE06": -0.3, "DD-r²SCAN": -1.1, "r²SCAN": -0.5}, "slopes_of_the_formation_energy": {"meV_per_%_of_biaxial_strain": {"(0 0 1)": {"HSE06": 50, "DD-r²SCAN": 54, "r²SCAN": 45}}, "meV_per_%_of_strain_under_uniaxial_stress": {"[1 0 0]": {"HSE06": 10, "DD-r²SCAN": 8, "r²SCAN": 7}}}}, {"charge": -2, "net_spin_μB": 1, "structure_in_HSE06": {"point_group_within_0.04_Å": "1", "in_words": "One Ag has 4 O at 2.09 to 2.26 Å and 1 O at 2.43 Å, and lies 0.19 Å from a site of Hf, which in the perfect crystal has 7 neighbours at a mean 2.15 Å. The host's other largest moves are O by 0.54 Å. The largest moments, in μB, are 0.53 on Ag, 0.12 on O and 0.12 on O.", "nearest_atoms_Å": ["Ag 0.00 0.00 0.00", "O -0.99 1.63 -0.88", "O 1.73 0.91 -0.90", "O -1.51 -1.13 1.14", "O 1.21 -1.51 1.18", "O 0.48 0.84 2.23"]}, "Bader_charges_and_volumes_in_HSE06": "Ag +1.09 e and 13.9 Å³", "elastic_dipole_eV": {"HSE06": [4.1, 9.6, 12.8, 2.4, 1.0, -1.0], "DD-r²SCAN": [4.3, 9.5, 12.7, 2.5, 0.9, -1.2], "r²SCAN": [4.1, 9.2, 12.6, 2.2, 0.7, -1.1]}, "relaxation_volume_Å3": {"HSE06": 6.4, "DD-r²SCAN": 6.2, "r²SCAN": 6.4}, "relaxation_volume_with_the_Fermi_level_at_the_conduction_band_Å3": {"HSE06": 2.9, "DD-r²SCAN": 1.9, "r²SCAN": 2.2}, "slopes_of_the_formation_energy": {"meV_per_%_of_biaxial_strain": {"(0 0 1)": {"HSE06": -61, "DD-r²SCAN": -62, "r²SCAN": -57}}, "meV_per_%_of_strain_under_uniaxial_stress": {"[1 0 0]": {"HSE06": 8, "DD-r²SCAN": 7, "r²SCAN": 8}}}}, {"charge": -3, "net_spin_μB": 0, "structure_in_HSE06": {"point_group_within_0.1_Å": "1", "in_words": "One Ag has 7 O at 2.20 to 2.58 Å, and lies on a site of Hf, which in the perfect crystal has 7 neighbours at a mean 2.15 Å. The host's other largest moves are O by 0.51 Å and O by 0.30 Å.", "nearest_atoms_Å": ["Ag 0.00 0.00 0.00", "O -1.01 -1.73 -0.91", "O -1.54 1.19 1.28", "O 1.87 -1.02 -0.97", "O 0.51 -0.83 2.26", "O 1.33 1.60 1.33", "O 1.25 1.67 -1.43", "O -1.73 1.27 -1.43"]}, "Bader_charges_and_volumes_in_HSE06": "Ag +0.69 e and 15.7 Å³", "elastic_dipole_eV": {"HSE06": [10.8, 22.1, 22.2, 1.3, 0.2, 1.1], "DD-r²SCAN": [11.4, 22.3, 22.5, 1.3, 0.0, 1.2], "r²SCAN": [10.2, 20.5, 21.4, 1.2, 0.0, 1.3]}, "relaxation_volume_Å3": {"HSE06": 13.3, "DD-r²SCAN": 13.0, "r²SCAN": 12.8}, "relaxation_volume_with_the_Fermi_level_at_the_conduction_band_Å3": {"HSE06": 8.1, "DD-r²SCAN": 6.6, "r²SCAN": 6.5}, "slopes_of_the_formation_energy": {"meV_per_%_of_biaxial_strain": {"(0 0 1)": {"HSE06": -199, "DD-r²SCAN": -202, "r²SCAN": -178}}, "meV_per_%_of_strain_under_uniaxial_stress": {"[1 0 0]": {"HSE06": -8, "DD-r²SCAN": -7, "r²SCAN": -4}}}}], "levels": [{"transition": "(-1/-2)", "above_the_valence_band_eV": {"HSE06": 1.79, "DD-r²SCAN": 2.09, "r²SCAN": 1.3}, "growth_of_its_distance_from_the_valence_band_meV_per_GPa": {"HSE06": 31, "DD-r²SCAN": 32, "r²SCAN": 30}, "growth_of_its_distance_from_the_conduction_band_meV_per_GPa": {"HSE06": -20, "DD-r²SCAN": -18, "r²SCAN": -17}}, {"transition": "(-2/-3)", "above_the_valence_band_eV": {"HSE06": 2.81, "DD-r²SCAN": 3.26, "r²SCAN": 2.23}, "growth_of_its_distance_from_the_valence_band_meV_per_GPa": {"HSE06": 43, "DD-r²SCAN": 43, "r²SCAN": 40}, "growth_of_its_distance_from_the_conduction_band_meV_per_GPa": {"HSE06": -32, "DD-r²SCAN": -29, "r²SCAN": -27}}], "agreement_of_the_methods": "Each of the defect's volumes and slopes has 3 methods. Of the 16 that aren't close to zero, they agree on every sign, and their range is a median 16% of the largest size. They agree on the order of the charges' volumes.", "series_in_HSE06": {"hydrostatic_pressure": {"volume_change_%": [-1.5, 0.0, 1.5], "pressure_GPa": [3.38, 0.0, -3.06], "band_gap_eV": [5.668, 5.627, 5.598], "charge_-1": {"change_in_formation_energy_meV": [21, 0, -28], "mean_distance_from_Ag_to_its_4_nearest_O_Å": [2.031, 2.043, 2.054]}, "charge_-2": {"change_in_formation_energy_meV": [127, 0, -124], "mean_distance_from_Ag_to_its_4_nearest_O_Å": [2.162, 2.179, 2.195]}, "charge_-3": {"change_in_formation_energy_meV": [266, 0, -259], "mean_distance_from_Ag_to_its_4_nearest_O_Å": [2.32, 2.334, 2.348]}, "(-1/-2)_above_the_valence_band_eV": [1.897, 1.791, 1.695], "(-2/-3)_above_the_valence_band_eV": [2.951, 2.812, 2.677]}, "biaxial_strain_on_(0 0 1)": {"strain_%": [-2.0, -1.0, 0.0, 1.0, 2.0], "stress_GPa": [-10.21, -4.89, 0.0, 4.36, 8.01], "volume_change_per_unit_strain": 1.42, "band_gap_eV": [5.648, 5.638, 5.627, 5.625, 5.643], "rise_of_the_valence_top_beyond_its_mean_slope_meV": [0, -1, 0, -4, -19], "charge_-1": {"change_in_formation_energy_meV": [-152, -62, 0, 45, 84], "mean_distance_from_Ag_to_its_4_nearest_O_Å": [2.016, 2.029, 2.043, 2.056, 2.068]}, "charge_-2": {"change_in_formation_energy_meV": [69, 51, 0, -64, -121], "mean_distance_from_Ag_to_its_4_nearest_O_Å": [2.142, 2.16, 2.179, 2.198, 2.217]}, "charge_-3": {"change_in_formation_energy_meV": [292, 174, 0, -203, -399], "mean_distance_from_Ag_to_its_4_nearest_O_Å": [2.297, 2.315, 2.334, 2.352, 2.367]}, "(-1/-2)_above_the_valence_band_eV": [2.012, 1.904, 1.791, 1.682, 1.586], "(-2/-3)_above_the_valence_band_eV": [3.034, 2.935, 2.812, 2.673, 2.534]}, "uniaxial_stress_along_[1 0 0]": {"strain_%": [-1.0, 0.0, 1.0], "stress_GPa": [-3.24, 0.0, 2.98], "volume_change_per_unit_strain": 0.55, "band_gap_eV": [5.607, 5.627, 5.648], "charge_-1": {"change_in_formation_energy_meV": [-12, 0, 8], "mean_distance_from_Ag_to_its_4_nearest_O_Å": [2.039, 2.043, 2.046]}, "charge_-2": {"change_in_formation_energy_meV": [-11, 0, 5], "mean_distance_from_Ag_to_its_4_nearest_O_Å": [2.175, 2.179, 2.184]}, "charge_-3": {"change_in_formation_energy_meV": [0, 0, -12], "mean_distance_from_Ag_to_its_4_nearest_O_Å": [2.327, 2.334, 2.341]}, "(-1/-2)_above_the_valence_band_eV": [1.793, 1.791, 1.788], "(-2/-3)_above_the_valence_band_eV": [2.823, 2.812, 2.795]}}, "run_times": ["HSE06 relaxation and search for lower states of the perfect supercell, in the DFT code (144 atoms): 38 s on one H100.", "HSE06 relaxation and search for lower states, in the DFT code, 3 runs (144 atoms): 41 to 49 s each on one H200.", "HSE06 relaxations and searches for lower states under strain of the perfect supercell, in the DFT code, 2 runs (144 atoms): 71 to 140 s each on one H200.", "HSE06 relaxations and searches for lower states under strain of the perfect supercell, in the DFT code (144 atoms): 72 s on one H100.", "HSE06 relaxations and searches for lower states under strain, in the DFT code, 3 runs (144 atoms): 232 to 299 s each on one H200.", "DD-r²SCAN relaxation and search for lower states of the perfect supercell, in the DFT code (144 atoms): 51 s on one H100.", "DD-r²SCAN relaxation and search for lower states, in the DFT code, 3 runs (144 atoms): 60 to 75 s each on one H200.", "r²SCAN relaxation and search for lower states of the perfect supercell, in the DFT code (144 atoms): 185 s on 8 vCPUs (AMD EPYC).", "r²SCAN relaxation and search for lower states, in the DFT code, 3 runs (144 atoms): 353 to 578 s each on 8 vCPUs (AMD EPYC)."]}